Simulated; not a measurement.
{"series": "Competing phases: perovskite SrTiO₃ with n times 1 Hf for Ti, with its cations in a quasi-random order, stress-free", "what_changes": "the share", "about": "These values are gathered from the members' own records, and the series may have further members that aren't given here. A pair of members is compared in the methods that have both. The methods disagree on it if two put it in opposite orders, each by more than any stated margin, and it's otherwise too close to tell if one is within that margin. Signs are counted likewise. A percentage is null where the mean size is within the margin. Agreement between methods doesn't show that they're right.", "quantities": [{"quantity": "its energy over the compounds into which it could split, in meV per formula unit", "methods_and_checks": ["DFT in VASP at 0 K, in small ordered cells, from structures that the learned potential PET-MAD proposed. Each functional has its own relaxations, but for HSE06, which is on the r²SCAN+rVV10 structures. For such cells it has no check against measurements. A doped cell is one arrangement in one shape of cell, either of which can decide the sign of a change."], "members": [{"member": "n = 1 in 8 formula units, Sr₈Ti₇HfO₂₄", "r²SCAN+rVV10": 37.5, "PBEsol": 35.0, "LDA": 41.5, "HSE06": 36.7}, {"member": "n = 1 in 4 formula units, Sr₄Ti₃HfO₁₂", "r²SCAN+rVV10": 51.5, "PBEsol": 52.6, "LDA": 59.2, "HSE06": 50.9}, {"member": "n = 2 in 8 formula units, Sr₈Ti₆Hf₂O₂₄", "note": "As the cell repeats, its added Hf atoms form endless rows of sites under 4 Å apart.", "r²SCAN+rVV10": 56.4, "PBEsol": 53.6, "LDA": 61.3, "HSE06": 56.6}, {"member": "n = 3 in 8 formula units, Sr₈Ti₅Hf₃O₂₄", "note": "As the cell repeats, its added Hf atoms form endless sheets of sites under 4 Å apart.", "r²SCAN+rVV10": 66.1, "PBEsol": 65.1, "LDA": 72.7, "HSE06": 67.9}, {"member": "n = 4 in 8 formula units, Sr₈Ti₄Hf₄O₂₄", "note": "As the cell repeats, its added Hf atoms form an endless network of sites under 4 Å apart.", "r²SCAN+rVV10": 78.5, "PBEsol": 79.1, "LDA": 89.2, "HSE06": 78.9}, {"member": "n = 5 in 8 formula units, Sr₈Ti₃Hf₅O₂₄", "note": "As the cell repeats, its remaining Ti atoms form endless sheets of sites under 4 Å apart.", "r²SCAN+rVV10": 61.8, "PBEsol": 62.3, "LDA": 69.9, "HSE06": 62.6}, {"member": "n = 6 in 8 formula units, Sr₈Ti₂Hf₆O₂₄", "note": "As the cell repeats, its remaining Ti atoms form endless rows of sites under 4 Å apart.", "r²SCAN+rVV10": 50.9, "PBEsol": 51.2, "LDA": 57.7, "HSE06": 50.7}, {"member": "n = 7 in 8 formula units, Sr₈TiHf₇O₂₄", "r²SCAN+rVV10": 37.3, "PBEsol": 37.9, "LDA": 40.4, "HSE06": 38.1}], "agreement": {"margin": 1.5, "all methods": {"on_each_member's_sign": {"agree": 8, "disagree": 0}, "on_each_pair's_order": {"agree": 25, "disagree": 0, "too_close_to_tell": 3}}, "PBEsol against r²SCAN+rVV10": {"on_each_member's_sign": {"agree": 8, "disagree": 0}, "on_each_pair's_order": {"agree": 25, "disagree": 0, "too_close_to_tell": 3}, "mean_difference": -0.4, "mean_absolute_difference_as_percent_of_the_mean_size": 2.1, "mean_absolute_difference_in_changes_between_members_as_percent_of_their_mean_size": 10.2}, "LDA against r²SCAN+rVV10": {"on_each_member's_sign": {"agree": 8, "disagree": 0}, "on_each_pair's_order": {"agree": 26, "disagree": 0, "too_close_to_tell": 2}, "mean_difference": 6.49, "mean_absolute_difference_as_percent_of_the_mean_size": 11.8, "mean_absolute_difference_in_changes_between_members_as_percent_of_their_mean_size": 17.5}, "HSE06 against r²SCAN+rVV10": {"on_each_member's_sign": {"agree": 8, "disagree": 0}, "on_each_pair's_order": {"agree": 26, "disagree": 0, "too_close_to_tell": 2}, "mean_difference": 0.3, "mean_absolute_difference_as_percent_of_the_mean_size": 1.3, "mean_absolute_difference_in_changes_between_members_as_percent_of_their_mean_size": 6.1}}}]}